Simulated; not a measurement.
{"material": "Fm-3m Fe₃Si(111) on Fm-3m SrPo(100)", "family": "metals on semiconductors and insulators", "design": {"substrate": "SrPo", "film": "Fe3Si", "fit": 1}, "method": "One abrupt interface between two stoichiometric slabs in vacuum, at 0 K, with the film strained to the substrate. Indices are on the axes of each space group's standard setting. Each crystal was relaxed beforehand in r²SCAN+rVV10 in VASP. The learned potential PET-MAD ranked its faces and endings, and with D3 chose the arrangement, and but for magnetic metals and some other magnets set the film's thinning and inner displacements and each slab's far face, which DFT holds as they are. r²SCAN+rVV10 in our DFT code (PAW, 480 eV, dipole correction) relaxed up to 6 Å on each side of the interface, and the same atoms of each slab alone, for up to three pairs of endings. The values are those of the pair with the highest work of separation less the cost of its two cuts, which is the potential's less what the bare slabs gain in DFT. Band edges are those of the unstrained bulk crystals in HSE06, plus any spin–orbit shift from r²SCAN in VASP, lined up by the atoms' potentials in each slab's middle, and followed to the interface along any field there.", "check_against_measurements": {"summary": "The barriers were compared with published measurements on 249 pairs, whatever face was measured and with a pair's two barriers related by its measured gap, and were 0.45 eV off for electrons and 0.53 for holes (root mean square), with the largest misses on wide gaps. Their differences between two substrates under one metal beat predicting none, though for electrons only narrowly without the gaps of over 5 eV, but those between two metals on one substrate didn't: they were 0.44 eV off against 0.38, though 70% of those measured at 0.2 eV or more had the right sign. The works were compared with those of 62 pairs, mostly from liquid drops on ceramics or glass and then raised by 28% (the median by which the solid metals' calculated surface energies exceed their liquids' measured surface tensions), and were 0.76 J/m² too high on average, most of all on nitrides, SiC and diamond, and their differences were worse than predicting none (1.04 against 0.54 J/m²). The dipole is unchecked. Where two metals' barriers were calculated to differ by 0.65 eV or more, the measured difference was typically a third of that, so a ranking of metals is the calculation's, and may not hold in real contacts. The 25 electron barriers that were calculated at 0.6 eV or less, with 1.5 eV or more for holes, were 0.5 eV too low on average. About a fifth of the library was added after this comparison: most of its magnets, ordered alloys and semimetals, every crystal of over 24 atoms, and those with Pr, Nd or a noble gas. Eleven electron barriers with those metals, seven of them Cr's, were then 0.77 eV off, or 0.43 without Cr on BN, which was 2.2 eV too low. Three more were stopped unfinished.", "properties": {"electron barrier": {"bar": "missed, with an error in a change of substrate of 0.63 eV, against a bar of 0.40 and 1.31 for predicting no change", "least_change_taken_as_resolved": "0.65 eV"}, "hole barrier": {"bar": "missed, with an error in a change of substrate of 0.80 eV, against a bar of 0.40 and 1.71 for predicting no change", "least_change_taken_as_resolved": "0.8 eV"}}, "failed": {"a barrier's change between two metals on one substrate": "an error of 0.44 eV, against a bar of 0.40 and 0.38 for predicting no change", "work of separation": "an error in a change of 1.04 J/m², against a bar of 0.45 and 0.54 for predicting no change"}}, "warnings": ["r²SCAN often makes a magnetic metal's moments too large, as it may Fe₃Si's.", "Nothing tests how far the two crystals would react in time, or whether this interface could be grown. Other faces, endings or oxygen contents can give very different values."], "caution": "Some of these results are doubtful; see the notes after them.", "substrate": {"formula": "SrPo", "space_group": "Fm-3m", "lattice_lengths_A": [6.816, 6.816, 6.816], "face": "(100)", "cells_in_the_ending": 1, "outer_planes_before_relaxing": "SrPo, SrPo at 3.4 Å", "on_the_relaxed_bare_face": "each element's outermost atom lies at a depth of 0.0 Å for Po and 0.2 Å for Sr", "hse06_gap_eV": 1.49, "r2scan_rvv10_gap_without_spin_orbit_coupling_eV": 1.92, "spin_orbit_coupling_included": true, "bare_ionisation_energy_eV": 3.97, "bare_electron_affinity_eV": 2.48}, "film": {"formula": "Fe3Si", "space_group": "Fm-3m", "lattice_lengths_A": [5.609, 5.609, 5.609], "face": "(111)", "cells_in_the_ending": 1, "outer_planes_before_relaxing": "Fe, Fe at 0.8 Å, Si at 1.6 Å, Fe at 2.4 Å", "on_the_relaxed_bare_face": "each element's outermost atom lies at a depth of 0.0 Å for Fe and 1.4 Å for Si", "note": "The lattice lengths are the unstrained crystal's, and the bare levels the strained film's.", "bare_work_function_eV": 4.35}, "fit": "5 cells of Fe₃Si(111) on 3 of SrPo(100), with [1-21] along [001], in 69.7 Å² and 116 atoms; the film is strained by +3.1% and −0.8% in the plane and −1.3% along its normal", "values": {"electron_barrier_eV": 0.27, "hole_barrier_eV": 1.23, "work_of_separation_J_per_m2": 1.27, "shortest_distance_across_A": 2.85, "interface_dipole_eV": 1.61}, "standard_errors": {"work_of_separation_J_per_m2": 0.09, "electron_barrier_eV": 0.03, "hole_barrier_eV": 0.03, "interface_dipole_eV": 0.29}, "definitions": {"electron_barrier_eV": "The substrate's conduction edge less the Fermi level.", "hole_barrier_eV": "The Fermi level less the substrate's valence edge.", "work_of_separation_J_per_m2": "The energy to part the interface into two relaxed slabs, with the film still strained.", "shortest_distance_across_A": "The shortest distance between an atom of the substrate and one of the film.", "interface_dipole_eV": "How far joining raises the film's levels against the substrate's, from where a common vacuum level puts them.", "standard_errors": "Rough allowances for tied endings, a field in a slab, charge in r²SCAN's bands or a semimetal's gap on the k-mesh. They aren't statistical, and leave out the method's own error."}, "search": ["the learned potential PET-MAD, with D3's dispersion, relaxed 30 placings of 3 pairs of endings, and has a work of separation of 1.27 J/m² for this one", "SrPo ends, before relaxing and in one cell of its face, in SrPo, SrPo at 3.4 Å", "Fe₃Si ends, before relaxing and in one cell of its face, in Fe, Fe at 0.8 Å, Si at 1.6 Å, Fe at 2.4 Å", "the potential has no spin, and was given Cr in place of Fe", "in the search, magnetic Fe₃Si kept its bulk's structure throughout"], "other_endings": ["in the same DFT with Fe₃Si ending in Fe, Fe at 0.8 Å, Fe at 1.6 Å, Si at 2.4 Å, which ranks 0.01 J/m² behind: electron barrier 0.33 eV, hole barrier 1.17 eV, dipole +1.02 eV and work of separation 1.08 J/m², with a bare work function of 3.83 eV for Fe₃Si and Fe–Po nearest across (its joined cell's furthest atom, of Fe, moved 0.37 Å; less sure, for an unsettled relaxation)", "in the same DFT with Fe₃Si ending in Si, Fe at 0.8 Å, Fe at 1.6 Å, Fe at 2.4 Å, which ranks 0.20 J/m² behind: electron barrier 0.97 eV, hole barrier 0.52 eV, dipole +1.42 eV and work of separation 0.84 J/m², with a bare work function of 4.87 eV for Fe₃Si and Fe–Po nearest across (its joined cell's furthest atom, of Sr, moved 0.46 Å; less sure, for an unsettled relaxation)", "another pair of endings ties with the first, in this ranking or in the potential's alone, so its values could have come first"], "bonding": "shortest distance across 2.85 Å (Fe–Po, the film's atom first); contacts within 1.17 times their covalent radii and 0.7 Å of both atoms' shortest: Fe–Po 5.7 per nm² at 2.85–2.93 Å, Fe–Sr 15.8 per nm² at 3.02–3.70 Å", "magnetism": ["bulk Fe₃Si is ferromagnetic, with 2.1 to 2.6 µB on Fe and 6.5 µB for each formula unit, which came lowest from 10 collinear starts in VASP's r²SCAN before it was relaxed, by 89 meV for each magnetic atom; longer and non-collinear orders weren't tried, and the real crystal's may differ", "in our DFT code's spheres, which differ from VASP's, its magnetic atoms nearest the interface have 2.3 to 2.8 µB on Fe, against 2.2 to 2.9 µB on Fe at the bare face; inside the slab they have 2.2 to 2.6 µB on Fe", "with spins started as in the bulk, the joined cell has 141.2 µB, and its parts 140.2"], "moments_of_the_structures_atoms_bohr_magnetons": [0.0, 0.0, 0.0, 0.0, 0.0, 0.0, 0.0, 0.0, 0.01, 0.0, -0.01, 0.02, 0.0, 0.0, 0.0, 0.0, 0.0, 0.0, 0.0, 0.0, 0.01, 0.0, -0.03, 0.01, 0.0, 0.0, 0.0, 0.0, 0.0, 0.0, 0.0, 0.0, 0.01, 0.0, -0.03, 0.01, 2.83, -0.1, 2.39, 2.69, 2.12, -0.09, 2.18, 2.64, 2.23, -0.09, 2.11, 2.69, 2.29, -0.09, 2.52, 2.76, 2.82, -0.1, 2.4, 2.69, 2.12, -0.09, 2.19, 2.64, 2.22, -0.09, 2.08, 2.67, 2.36, -0.07, 2.29, 2.74, 2.82, -0.1, 2.4, 2.69, 2.12, -0.09, 2.19, 2.64, 2.22, -0.09, 2.11, 2.67, 2.36, -0.09, 2.29, 2.74, 2.83, -0.1, 2.39, 2.69, 2.11, -0.09, 2.16, 2.63, 2.21, -0.09, 2.08, 2.69, 2.05, -0.07, 2.38, 2.66, 2.82, -0.09, 2.39, 2.69, 2.12, -0.09, 2.19, 2.63, 2.23, -0.09, 2.16, 2.69, 2.3, -0.06, 2.53, 2.76], "structure": {"cell_A": [[4.819, 4.819, 0.0], [-9.639, 4.819, 0.0], [0.0, 0.0, 44.8]], "symbols": "Sr Po Sr Po Sr Po Sr Po Sr Po Sr Po Sr Po Sr Po Sr Po Sr Po Sr Po Sr Po Sr Po Sr Po Sr Po Sr Po Sr Po Sr Po Fe Si Fe Fe Fe Si Fe Fe Fe Si Fe Fe Fe Si Fe Fe Fe Si Fe Fe Fe Si Fe Fe Fe Si Fe Fe Fe Si Fe Fe Fe Si Fe Fe Fe Si Fe Fe Fe Si Fe Fe Fe Si Fe Fe Fe Si Fe Fe Fe Si Fe Fe Fe Si Fe Fe Fe Si Fe Fe Fe Si Fe Fe Fe Si Fe Fe Fe Si Fe Fe Fe Si Fe Fe", "substrate_atoms": 36, "positions_from_the_learned_potential_A": [[-2.42, 7.24, 6.8], [-0.01, 0.01, 6.68], [-4.82, 4.83, 10.09], [-2.41, 7.23, 10.12], [-2.41, 7.23, 13.49], [-0.0, 4.82, 13.49], [-4.82, 4.82, 16.9], [-2.41, 7.23, 16.9], [-2.4, 7.23, 20.24], [-4.8, 4.82, 20.31], [-4.9, 4.73, 23.65], [-2.39, 7.24, 24.11], [2.4, 2.42, 6.8], [-0.01, 4.83, 6.68], [-0.0, 0.01, 10.09], [2.41, 2.41, 10.12], [2.41, 2.41, 13.49], [-4.82, 4.82, 13.49], [0.0, 0.0, 16.9], [-7.23, 7.23, 16.9], [-7.22, 7.22, 20.27], [-4.8, 9.62, 20.31], [-0.12, 0.08, 23.62], [-7.17, 7.07, 23.87], [-2.42, 2.42, 6.8], [-4.83, 4.83, 6.68], [-0.0, 4.83, 10.09], [-2.41, 2.41, 10.12], [-2.41, 2.41, 13.49], [-4.82, 9.64, 13.49], [0.0, 4.82, 16.9], [-2.41, 2.41, 16.9], [-2.4, 2.42, 20.27], [0.0, 4.83, 20.3], [0.1, 4.7, 23.62], [-2.55, 2.47, 23.84], [-7.65, 4.92, 38.12], [1.35, 2.35, 37.32], [-6.04, 6.52, 36.52], [-7.65, 4.92, 35.72], [1.35, 2.35, 34.92], [-6.04, 6.52, 34.12], [-7.65, 4.92, 33.32], [1.35, 2.35, 32.52], [-6.04, 6.52, 31.73], [-7.65, 4.92, 30.93], [1.35, 2.35, 30.13], [-6.04, 6.52, 29.33], [-7.65, 4.92, 28.53], [1.35, 2.35, 27.73], [-6.04, 6.52, 26.93], [-7.65, 4.92, 26.13], [-0.9, 2.99, 38.12], [-1.54, 5.24, 37.32], [0.71, 4.59, 36.52], [-0.9, 2.99, 35.72], [-1.54, 5.24, 34.92], [0.71, 4.59, 34.12], [-0.9, 2.99, 33.32], [-1.54, 5.24, 32.52], [0.71, 4.59, 31.73], [-0.9, 2.99, 30.93], [-1.54, 5.24, 30.13], [0.71, 4.59, 29.33], [-0.9, 2.99, 28.53], [-1.54, 5.24, 27.73], [0.71, 4.59, 26.93], [-0.9, 2.99, 26.13], [2.96, 3.95, 38.12], [-2.51, 1.38, 37.32], [-0.26, 0.74, 36.52], [2.96, 3.95, 35.72], [-2.51, 1.38, 34.92], [-0.26, 0.74, 34.12], [2.96, 3.95, 33.32], [-2.51, 1.38, 32.52], [-0.26, 0.74, 31.73], [2.96, 3.95, 30.93], [-2.51, 1.38, 30.13], [-0.26, 0.74, 29.33], [2.96, 3.95, 28.53], [-2.51, 1.38, 27.73], [-0.26, 0.74, 26.93], [2.96, 3.95, 26.13], [-3.79, 5.88, 38.12], [-4.43, 8.13, 37.32], [-2.19, 7.49, 36.52], [-3.79, 5.88, 35.72], [-4.43, 8.13, 34.92], [-2.19, 7.49, 34.12], [-3.79, 5.88, 33.32], [-4.43, 8.13, 32.52], [-2.19, 7.49, 31.73], [-3.79, 5.88, 30.93], [-4.43, 8.13, 30.13], [-2.19, 7.49, 29.33], [-3.79, 5.88, 28.53], [-4.43, 8.13, 27.73], [-2.19, 7.49, 26.93], [-3.79, 5.88, 26.13], [0.06, 6.84, 38.12], [-5.4, 4.27, 37.32], [-3.15, 3.63, 36.52], [0.06, 6.84, 35.72], [-5.4, 4.27, 34.92], [-3.15, 3.63, 34.12], [0.06, 6.84, 33.32], [-5.4, 4.27, 32.52], [-3.15, 3.63, 31.73], [0.06, 6.84, 30.93], [-5.4, 4.27, 30.13], [-3.15, 3.63, 29.33], [0.06, 6.84, 28.53], [-5.4, 4.27, 27.73], [-3.15, 3.63, 26.93], [0.06, 6.84, 26.13]], "relaxed_positions_A": [[-2.42, 7.24, 6.8], [-0.01, 0.01, 6.68], [-4.82, 4.83, 10.09], [-2.41, 7.23, 10.12], [-2.41, 7.23, 13.49], [0.0, 4.82, 13.49], [-4.82, 4.82, 16.9], [-2.41, 7.23, 16.9], [-2.44, 7.21, 20.35], [-4.85, 4.8, 20.35], [-4.96, 4.67, 23.81], [-2.49, 7.14, 23.98], [2.4, 2.42, 6.8], [-0.01, 4.83, 6.68], [-0.0, 0.01, 10.09], [2.41, 2.41, 10.12], [2.41, 2.41, 13.49], [-4.82, 4.82, 13.49], [0.0, 0.0, 16.9], [-7.23, 7.23, 16.9], [-7.23, 7.22, 20.34], [-4.83, 9.64, 20.31], [-0.13, -0.03, 23.7], [-7.23, 7.1, 23.84], [-2.42, 2.42, 6.8], [-4.83, 4.83, 6.68], [-0.0, 4.83, 10.09], [-2.41, 2.41, 10.12], [-2.41, 2.41, 13.49], [-4.82, 9.64, 13.49], [0.0, 4.82, 16.9], [-2.41, 2.41, 16.9], [-2.43, 2.42, 20.33], [-0.0, 4.82, 20.31], [-0.02, 4.7, 23.7], [-2.53, 2.41, 23.83], [-7.58, 4.99, 38.11], [1.42, 2.42, 37.32], [-5.97, 6.6, 36.52], [-7.58, 4.99, 35.72], [1.42, 2.42, 34.92], [-5.97, 6.6, 34.12], [-7.58, 4.99, 33.32], [1.42, 2.42, 32.52], [-5.97, 6.6, 31.72], [-7.59, 4.98, 30.89], [1.39, 2.39, 30.07], [-6.0, 6.54, 29.31], [-7.6, 4.93, 28.44], [1.29, 2.3, 27.63], [-6.04, 6.57, 26.8], [-7.71, 4.95, 26.13], [-0.83, 3.07, 38.11], [-1.47, 5.31, 37.32], [0.78, 4.67, 36.52], [-0.83, 3.07, 35.72], [-1.47, 5.31, 34.92], [0.78, 4.67, 34.12], [-0.83, 3.07, 33.32], [-1.47, 5.31, 32.52], [0.78, 4.67, 31.72], [-0.84, 3.04, 30.88], [-1.49, 5.28, 30.11], [0.71, 4.62, 29.34], [-0.92, 2.97, 28.45], [-1.59, 5.28, 27.71], [0.55, 4.54, 26.94], [-0.9, 2.72, 26.15], [3.03, 4.03, 38.11], [-2.43, 1.46, 37.32], [-0.19, 0.82, 36.52], [3.03, 4.03, 35.72], [-2.43, 1.46, 34.92], [-0.19, 0.82, 34.12], [3.03, 4.03, 33.32], [-2.43, 1.46, 32.52], [-0.19, 0.82, 31.72], [3.01, 4.01, 30.88], [-2.46, 1.42, 30.07], [-0.22, 0.74, 29.34], [2.94, 3.92, 28.44], [-2.55, 1.32, 27.63], [-0.3, 0.58, 26.94], [2.69, 3.95, 26.15], [-3.72, 5.96, 38.11], [-4.36, 8.21, 37.32], [-2.11, 7.56, 36.52], [-3.72, 5.96, 35.72], [-4.36, 8.21, 34.92], [-2.11, 7.56, 34.12], [-3.72, 5.96, 33.32], [-4.36, 8.21, 32.52], [-2.11, 7.56, 31.72], [-3.73, 5.94, 30.91], [-4.38, 8.18, 30.11], [-2.14, 7.52, 29.31], [-3.77, 5.9, 28.5], [-4.38, 8.08, 27.71], [-2.11, 7.56, 26.85], [-3.72, 5.94, 26.25], [0.14, 6.92, 38.11], [-5.33, 4.35, 37.32], [-3.08, 3.71, 36.52], [0.14, 6.92, 35.72], [-5.33, 4.35, 34.92], [-3.08, 3.71, 34.12], [0.14, 6.92, 33.32], [-5.33, 4.35, 32.52], [-3.08, 3.71, 31.72], [0.13, 6.9, 30.88], [-5.35, 4.32, 30.09], [-3.13, 3.66, 29.31], [0.08, 6.88, 28.44], [-5.33, 4.34, 27.62], [-3.1, 3.62, 26.8], [0.09, 6.77, 26.13]], "largest_force_eV_per_A": 0.132}, "notes_on_the_results": {"known_limit": "Against measurements of liquid metals on crystals with a gap, this method's works of separation did worse than predicting no change. They are those of ideal, clean faces, and can be many times the measured ones, above all on diamond, SiC and nitrides. SrPo's gap here, which adds spin–orbit shifts from r²SCAN in VASP to HSE06's edges at a set of k-points, is probably wider than HSE06's own. ", "warnings": ["Relaxation hadn't settled in the joined cell (0.13 eV/Å)."]}, "run_times": ["structure search with the learned potential PET-MAD and D3 (116 atoms): 111 s on 16 vCPUs (AMD EPYC).", "r²SCAN+rVV10 potentials and edges of a bulk crystal in our DFT code (2 atoms): 3 s on 16 vCPUs (AMD EPYC).", "HSE06 band edges of a bulk crystal in our DFT code (2 atoms): 10 s on 16 vCPUs (AMD EPYC).", "r²SCAN+rVV10 relaxation of a slab in our DFT code, 10 runs (36 to 116 atoms): 199 to 23,142 s each on 16 vCPUs (Intel Xeon).", "r²SCAN+rVV10 single point of a slab in our DFT code, 3 runs (116 atoms): 1,900 to 2,833 s each on 60 vCPUs (Intel Xeon).", "r²SCAN+rVV10 single point of a slab in our DFT code (36 atoms): 175 s on 16 vCPUs (Intel Xeon).", "r²SCAN+rVV10 relaxation of a slab in our DFT code, 3 runs (80 atoms): 315 to 1,082 s each on 16 vCPUs (Intel Xeon).", "r²SCAN+rVV10 single point of a slab in our DFT code, 3 runs (80 atoms): 190 to 572 s each on 16 vCPUs (AMD EPYC, Intel Xeon)."]}